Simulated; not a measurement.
{"subject": "Segregation of Pd to the Σ13 (431)[-111] symmetric tilt boundary of Cu (fcc)", "series": ["Guests at the Σ13 (431)[-111] symmetric tilt boundary of Cu (fcc), in which the guest changes", "Pd at the grain boundaries of Cu (fcc), in which the boundary changes", "Pd at the Σ13 (431)[-111] symmetric tilt boundary of fcc metals, in which the host changes"], "method": "Plane-wave PAW r²SCAN, at a cutoff of 450 eV, with no spin–orbit coupling, zero-point energy or entropy. The periodic cell has 204 sites and one guest for every 0.98 nm² of the boundary, 9.8 Å from its images. Its size is fixed, and its second boundary, whose atoms are held, is 12.2 Å away. The learned potential PET-MAD proposed forms at the boundary from 27 starts. r²SCAN relaxed 7 of those forms, mostly the likeliest to be lowest. The perfect crystal, in a cell of 108 sites, was searched likewise. The starts had the guest both on sites and in holes, and an atom that it replaces goes to the perfect crystal. A guest beside a vacancy wasn't tried, and a large one may lie lower there. Relaxations ran to 0.015 eV/Å, looser than the program's default, on 4 k-points with a Gaussian smearing of 0.25 eV. Each energy is a single point on 25 k-points, at a smearing of 0.15 eV, with a search for lower electronic states, extrapolated to no smearing. In those the program solves a few k-points and interpolates to the rest, which isn't its default, and the search's trials take a coarser mesh. The other cells' meshes are about as dense. The other methods are such single points on r²SCAN's lowest structures, scaled to their own volume of Cu: PBEsol (360 eV, lengths × 0.9964) and RPBE (360 eV, lengths × 1.0269). Neighbours are an element's atoms up to 1.25 times as far as its nearest. A segregation energy is a form's energy less that of the guest's lowest form in the perfect crystal, so a negative one means that the boundary binds it. Whether the guest would dissolve or precipitate isn't tested.", "known_errors": "In our tests on 14 cases in metals, twice the area moved the lowest segregation energy by 0.04 eV on average (6% of the mean size, and at most 0.20 eV), and the change in the work of separation by 0.05 eV on average (5% of the mean size, and at most 0.39 eV). Harder searches on other potentials found a form over 0.05 eV lower, in the bulk or at the boundary, in none of 40 random cases, and on the faces in 1 of 40.", "lab_check": "This sort missed its lab check, of segregation energies in metals. Differences between guests' enthalpies in one metal were off by 0.43 eV, or 139% of their measured size. The median of three of our higher-energy boundaries stood for a polycrystal. Ours is the lowest site's energy at 0 K, while a measurement is made hot, and averages over many sites.", "clean_boundary": {"method": "r²SCAN", "crystal": "fcc", "sigma": 13, "disorientation_deg": 27.8, "energy_J_m2": 0.94, "excess_volume_A": 0.28, "work_of_separation_J_m2": 2.81, "roomiest_hole_radius_A": 1.92, "roomiest_hole_radius_in_the_bulk_A": 1.79, "repeat_in_coincidence_cells": 1, "found_by": "A search of 692 trials on interatomic potentials, ranked by the learned PET-MAD, varied the grains' slide, the boundary's number of atoms and its repeat, at the crystal's composition. r²SCAN relaxed the lowest candidates, and this is the lowest of those that ended soundly, or the simplest that ties with it. Another form lies within 3% of its energy."}, "in_the_perfect_crystal": [{"form": "in place of Cu", "r²SCAN": {"site_without_the_guest": {"neighbours": "12 Cu at a mean 2.53 Å", "Voronoi_volume_A3": 11.4}, "guest_to_neighbours_A": {"Cu": [2.57, 2.57, 2.57, 2.57, 2.57, 2.57, 2.57, 2.57, 2.57, 2.57, 2.57, 2.57]}, "guest_Voronoi_volume_A3": 12.0, "largest_move_of_the_host_A": 0.04, "guest_Bader_charge_e": -0.41}}], "at_the_boundary": [{"form": "in place of Cu, on the plane (the roomiest site)", "such_places_per_nm2": 3.07, "r²SCAN": {"site_without_the_guest": {"neighbours": "13 Cu at a mean 2.74 Å", "Voronoi_volume_A3": 13.7}, "guest_to_neighbours_A": {"Cu": [2.55, 2.59, 2.6, 2.61, 2.63, 2.63, 2.67, 2.68, 2.69, 3.09, 3.1, 3.11, 3.13]}, "guest_Voronoi_volume_A3": 14.3, "largest_move_of_the_host_A": 0.09, "guest_Bader_charge_e": -0.31, "segregation_energy_eV": -0.33}}, {"form": "in place of Cu, on the plane", "such_places_per_nm2": 3.07, "r²SCAN": {"site_without_the_guest": {"neighbours": "13 Cu at a mean 2.66 Å", "Voronoi_volume_A3": 12.8}, "guest_to_neighbours_A": {"Cu": [2.49, 2.56, 2.6, 2.61, 2.68, 2.68, 2.68, 2.69, 2.7, 2.81, 2.82, 2.83, 2.84]}, "guest_Voronoi_volume_A3": 13.4, "largest_move_of_the_host_A": 0.14, "guest_Bader_charge_e": -0.35, "segregation_energy_eV": -0.28}}, {"form": "in place of Cu, 1.6 Å from the plane", "such_places_per_nm2": 6.14, "r²SCAN": {"site_without_the_guest": {"neighbours": "11 Cu at a mean 2.56 Å", "Voronoi_volume_A3": 12.3}, "guest_to_neighbours_A": {"Cu": [2.49, 2.55, 2.58, 2.6, 2.64, 2.67, 2.68, 2.69, 2.73, 2.75, 2.79, 3.01, 3.03]}, "guest_Voronoi_volume_A3": 13.5, "largest_move_of_the_host_A": 0.36, "guest_Bader_charge_e": -0.36, "segregation_energy_eV": -0.19}}, {"form": "on a site of Cu, whose atom it has pushed into a hole, on the plane", "such_places_per_nm2": 3.07, "r²SCAN": {"site_without_the_guest": {"neighbours": "13 Cu at a mean 2.66 Å", "Voronoi_volume_A3": 12.8}, "guest_to_neighbours_A": {"Cu": [2.48, 2.58, 2.62, 2.62, 2.65, 2.65, 2.73, 2.73, 2.74, 2.75, 2.82, 2.82, 2.96, 2.97]}, "guest_Voronoi_volume_A3": 13.4, "largest_move_of_the_host_but_for_the_pushed_atom_A": 1.14, "guest_Bader_charge_e": -0.33, "segregation_energy_eV": -0.15}}, {"form": "in place of Cu, 1.3 Å from the plane", "such_places_per_nm2": 6.14, "r²SCAN": {"site_without_the_guest": {"neighbours": "12 Cu at a mean 2.56 Å", "Voronoi_volume_A3": 11.8}, "guest_to_neighbours_A": {"Cu": [2.53, 2.53, 2.56, 2.57, 2.58, 2.61, 2.63, 2.65, 2.66, 2.66, 2.68, 2.81]}, "guest_Voronoi_volume_A3": 12.8, "largest_move_of_the_host_A": 0.33, "guest_Bader_charge_e": -0.4, "segregation_energy_eV": -0.1}}, {"form": "in place of Cu, 2.4 Å from the plane", "such_places_per_nm2": 6.14, "r²SCAN": {"site_without_the_guest": {"neighbours": "11 Cu at a mean 2.53 Å", "Voronoi_volume_A3": 11.9}, "guest_to_neighbours_A": {"Cu": [2.5, 2.53, 2.54, 2.55, 2.58, 2.61, 2.63, 2.63, 2.63, 2.64, 2.64, 3.01, 3.04]}, "guest_Voronoi_volume_A3": 12.6, "largest_move_of_the_host_A": 0.12, "guest_Bader_charge_e": -0.38, "segregation_energy_eV": -0.07}}, {"form": "in place of Cu, 3.5 Å from the plane (the tightest site)", "such_places_per_nm2": 6.14, "r²SCAN": {"site_without_the_guest": {"neighbours": "12 Cu at a mean 2.52 Å", "Voronoi_volume_A3": 11.3}, "guest_to_neighbours_A": {"Cu": [2.49, 2.54, 2.55, 2.55, 2.56, 2.56, 2.56, 2.58, 2.58, 2.6, 2.63, 2.65]}, "guest_Voronoi_volume_A3": 12.0, "largest_move_of_the_host_A": 0.09, "guest_Bader_charge_e": -0.42, "segregation_energy_eV": 0.06}}], "lowest_form": {"segregation_energy_eV": {"r²SCAN": -0.33, "PBEsol": -0.31, "RPBE": -0.23}, "agreement": "The methods agree on the sign. In r²SCAN, PBEsol and RPBE the boundary binds the guest. They span 0.10 eV, or 30% of the largest."}, "cohesion": {"method": "The cell is parted at the weakest cut that was found for the clean boundary (others may be as weak) by 13 Å of vacuum, with a dipole correction, and relaxed. The change in the work of separation is the guest's energy on the faces less that in its lowest form at the boundary (Rice and Wang's measure), so a positive one strengthens it and a negative one embrittles it. This is ideal brittle parting, with no plasticity, and it matters only as far as the guest gathers there. r²SCAN relaxed 8 of the potential's forms on the faces.", "lab_check": "This sort passed its lab check, of the sign of a guest's effect on cohesion in metals. Most of those measurements are loose, and the size of the change is unchecked.", "with_the_guest_in_its_lowest_form_on_or_just_under_either_face": {"form": "in place of Cu, 1.1 Å beneath the outermost plane of a face, though open to the vacuum", "r²SCAN": {"site_without_the_guest": {"neighbours": "10 Cu at a mean 2.52 Å", "Voronoi_volume_A3": 14.6}, "guest_to_neighbours_A": {"Cu": [2.52, 2.53, 2.55, 2.55, 2.56, 2.59, 2.61, 2.62, 2.63, 2.65]}, "largest_move_of_the_host_A": 0.1, "guest_Bader_charge_e": -0.41, "change_in_work_function_eV": 0.03, "segregation_energy_eV": -0.14}, "change_in_work_of_separation_eV_per_guest": {"r²SCAN": 0.2, "PBEsol": 0.2, "RPBE": 0.14}, "at_this_coverage": {"r²SCAN": {"J_m2": 0.03, "percent_of_the_clean_work": 1.2}}, "agreement": "The methods agree on the sign. In r²SCAN, PBEsol and RPBE it raises the work of separation of the boundary. They span 0.06 eV, or 30% of the largest."}, "with_the_guest_left_where_that_cut_finds_it": {"form": "in place of Cu, 0.8 Å beneath the outermost plane of a face, though open to the vacuum", "r²SCAN": {"site_without_the_guest": {"neighbours": "9 Cu at a mean 2.51 Å"}, "guest_to_neighbours_A": {"Cu": [2.52, 2.55, 2.55, 2.56, 2.57, 2.57, 2.63, 2.63, 2.64]}, "largest_move_of_the_host_A": 0.1, "guest_Bader_charge_e": -0.36, "change_in_work_function_eV": 0.02, "segregation_energy_eV": -0.09}, "change_in_work_of_separation_eV_per_guest": {"r²SCAN": 0.24, "PBEsol": 0.26, "RPBE": 0.19}, "at_this_coverage": {"r²SCAN": {"J_m2": 0.04, "percent_of_the_clean_work": 1.4}}, "agreement": "The methods agree on the sign. In r²SCAN, PBEsol and RPBE it raises the work of this parting, which isn't the easiest. They span 0.07 eV, or 27% of the largest."}}, "structure": {"about": "The lowest form at the boundary, relaxed in r²SCAN, in Å, from the guest outwards. The boundary is normal to z.", "cell": [[8.258, 5.263, 0.0], [-2.064, 10.526, 0.0], [0.0, 0.0, 24.396]], "atoms": "Pd 0.00 0.00 0.00; Cu -2.31 -1.09 0.02; Cu -0.26 -2.57 0.01; Cu -0.27 2.22 -1.34; Cu -0.28 2.21 1.36; Cu 1.89 0.86 -1.61; Cu 1.88 0.85 1.63; Cu -2.30 1.37 0.01; Cu 1.83 -1.58 -1.16; Cu 1.82 -1.59 1.19; Cu -0.20 0.44 -3.05; Cu -0.28 -1.97 -2.38; Cu -0.21 0.43 3.07; Cu -0.29 -1.98 2.40; Cu -2.30 -0.51 -2.19; Cu -2.31 -0.52 2.23; Cu 1.81 2.73 0.02; Cu -2.32 1.86 -2.74; Cu 1.81 -0.95 -3.50; Cu -2.33 1.85 2.77; Cu 1.80 -0.96 3.53; Cu -2.34 -3.10 -1.32; Cu 3.97 -1.07 0.02; Cu -2.34 -3.11 1.34; Cu 3.91 1.35 0.01; Cu -0.18 4.21 0.02; Cu 1.85 -3.90 0.00; Cu 1.78 3.29 -2.39; Cu 1.76 3.28 2.42; Cu 3.90 -0.51 -2.20; Cu 3.89 -0.52 2.24; Cu -2.33 3.70 -1.15; Cu -2.34 3.69 1.19; Cu -4.32 0.84 -1.58; Cu -4.33 0.83 1.60; Cu -0.19 -4.42 -1.60; Cu -0.20 -4.43 1.62; Cu 1.82 -3.41 -2.75; Cu 1.83 1.46 -4.14; Cu 1.81 -3.42 2.77; Cu -0.26 2.86 -3.81; Cu 1.82 1.46 4.16; Cu -0.27 2.85 3.84; Cu -0.25 -1.37 -4.85; Cu -2.31 -2.41 -3.79; Cu -0.25 -1.38 4.88; Cu -2.32 -2.41 3.82; Cu -2.29 0.06 -4.55; Cu 3.88 1.86 -2.75; Cu 3.88 1.85 2.78; Cu -2.29 0.05 4.58; Cu 3.87 -3.10 -1.31; Cu 3.86 -3.11 1.33; Cu -4.37 2.74 0.01; Cu -0.24 4.75 -2.20; Cu -0.25 4.74 2.24; Cu 3.84 3.67 1.19; Cu 3.85 3.68 -1.16; Cu -0.23 -3.80 -4.13; Cu -0.24 -3.81 4.15; Cu -2.04 -5.26 -0.01; Cu 2.08 5.25 -0.02; Cu -0.23 1.06 -5.56; Cu -4.38 -0.96 -3.50; Cu -0.23 1.05 5.59; Cu -4.39 -0.96 3.53; Cu 3.87 -2.41 -3.79; Cu 3.86 -2.41 3.82; Cu 3.91 0.06 -4.55; Cu -2.32 4.30 -3.51; Cu 3.90 0.05 4.59; Cu -2.33 4.30 3.54; Cu -2.26 -4.83 -3.07; Cu -2.27 -4.84 3.09; Cu 1.82 -2.79 -5.20; Cu -4.37 1.46 -4.13; Cu 1.81 -2.80 5.23; Cu -4.37 1.46 4.15; Cu -2.31 2.47 -5.20; Cu 1.83 -0.35 -5.92; Cu -2.32 2.46 5.23; Cu 1.83 -0.36 5.95; Cu 1.82 3.89 -4.86; Cu 1.81 3.88 4.89; Cu 1.86 5.70 -3.06; Cu 1.86 5.69 3.09; Cu -2.30 -1.79 -6.25; Cu -2.31 -1.79 6.28; Cu 3.89 2.47 -5.20; Cu 3.88 2.47 5.24; Cu -0.22 5.32 -4.56; Cu -0.23 5.32 4.59; Cu -0.24 3.48 -6.25; Cu 1.82 2.07 -6.62; Cu -0.24 3.47 6.29; Cu 1.81 2.06 6.65; Cu -2.29 -4.21 -5.56; Cu -0.24 -3.19 -6.61; Cu -4.36 -0.35 -5.92; Cu -0.22 -0.76 -7.32; Cu -2.30 -4.21 5.59; Cu -2.29 0.66 -6.97; Cu -0.25 -3.20 6.64; Cu -4.37 -0.35 5.95; Cu -0.23 -0.77 7.35; Cu -2.29 0.65 7.00; Cu 3.89 -1.79 -6.25; Cu 3.89 -1.79 6.28; Cu -2.35 -7.24 -2.38; Cu -2.36 -7.25 2.41; Cu 3.90 0.66 -6.97; Cu 3.90 0.65 7.00; Cu 1.82 -2.20 -7.62; Cu -0.23 -5.61 -5.92; Cu 1.81 -2.20 7.65; Cu -0.24 -5.62 5.95; Cu -4.37 2.07 -6.62; Cu -0.23 1.66 -8.05; Cu -4.38 2.06 6.65; Cu -0.24 1.66 8.08; Cu -2.31 3.07 -7.62; Cu -2.31 -6.64 -4.85; Cu 1.84 -4.61 -6.97; Cu -2.32 3.06 7.65; Cu -2.32 -6.65 4.88; Cu 1.84 -4.61 7.00; Cu 1.85 0.27 -8.38; Cu 1.85 0.26 8.41; Cu 1.84 6.32 -5.56; Cu 1.83 6.32 5.59; Cu 1.84 4.50 -7.32; Cu 1.84 4.50 7.35; Cu -2.28 -1.18 -8.67; Cu -2.28 -1.18 8.70; Cu 3.88 3.07 -7.62; Cu 3.88 3.07 7.65; Cu -2.30 -3.60 -8.05; Cu -2.30 -3.61 8.08; Cu -4.34 0.27 -8.38; Cu -4.35 0.27 8.41; Cu -0.27 -2.57 -9.11; Cu -0.27 -2.58 9.14; Cu 3.91 -1.18 -8.67; Cu -0.22 4.08 -8.67; Cu 3.91 -1.19 8.70; Cu -0.22 4.08 8.70; Cu 1.80 2.69 -9.11; Cu 1.79 2.69 9.14; Cu -2.29 -6.02 -7.32; Cu -0.22 -4.99 -8.38; Cu -2.29 -6.03 7.35; Cu -0.22 -5.00 8.41; Cu -2.29 1.27 -9.43; Cu -0.18 -0.17 -9.79; Cu -2.29 1.27 9.46; Cu -0.19 -0.17 9.82; Cu 1.83 -1.63 -9.97; Cu 3.91 1.27 -9.43; Cu 1.83 -1.63 10.00; Cu 3.90 1.27 9.46; Cu 1.84 -3.99 -9.43; Cu 1.84 -4.00 9.46; Cu -4.40 2.69 -9.11; Cu -4.40 2.69 9.14; Cu 1.83 6.93 -8.05; Cu 1.83 6.92 8.08; Cu -0.28 2.28 -10.59; Cu -2.30 3.64 -9.97; Cu -0.28 2.28 10.62; Cu -2.30 3.63 10.00; Cu 1.85 0.96 -10.86; Cu 1.85 0.96 10.89; Cu 1.88 5.10 -9.79; Cu 1.88 5.09 9.82; Cu -2.35 -2.98 -10.59; Cu -2.29 -0.57 -11.02; Cu -2.35 -2.98 10.62; Cu -2.29 -0.57 11.05; Cu 3.90 3.64 -9.97; Cu 3.89 3.63 10.00; Cu -2.25 -5.43 -9.79; Cu -2.25 -5.43 9.82; Cu 3.85 -2.98 -10.59; Cu 3.85 -2.98 10.62; Cu -0.21 -4.30 -10.86; Cu 3.91 -0.57 -11.02; Cu -0.21 -4.30 10.89; Cu 3.91 -0.57 11.05; Cu -4.34 0.96 -10.86; Cu -4.34 0.96 10.89; Cu -0.22 4.70 -11.02; Cu -0.22 4.70 11.05; Cu -0.25 0.39 -12.18; Cu 1.75 -1.06 -12.18; Cu -0.50 -2.13 -12.18; Cu -2.33 1.77 -12.18; Cu 1.56 3.13 -12.18; Cu 1.80 -3.49 -12.18; Cu 3.86 1.77 -12.18; Cu -2.38 4.20 -12.18; Cu -2.31 -4.87 -12.18; Cu 3.81 4.20 -12.18; Cu 1.82 5.65 -12.18; Cu -2.57 -7.40 -12.18"}, "run_times": ["relaxations with the learned potential PET-MAD, which propose the guest's sites, 3 runs (108 to 204 atoms): 93 to 203 s each on 16 vCPUs (AMD EPYC, Intel Xeon).", "r²SCAN relaxation, 4 runs (108 to 109 atoms): 95 to 581 s each on 8 vCPUs (AMD EPYC, Intel Xeon).", "r²SCAN single point, with a search for lower electronic states, in the DFT code, 2 runs (108 atoms): 354 to 399 s each on 16 vCPUs (AMD EPYC).", "PBEsol stresses of the perfect crystal, for its lattice, in the DFT code (1 atoms): 4 s on 16 vCPUs (AMD EPYC).", "PBEsol single point, with a search for lower electronic states, in the DFT code, 2 runs (108 atoms): 319 to 755 s each on 8 vCPUs (AMD EPYC, AMD EPYC 9755).", "RPBE stresses of the perfect crystal, for its lattice, in the DFT code (1 atoms): 5 s on 16 vCPUs (AMD EPYC).", "RPBE single point, with a search for lower electronic states, in the DFT code, 2 runs (108 atoms): 466 to 731 s each on 8 vCPUs (AMD EPYC, Intel Xeon).", "r²SCAN relaxation, 11 runs (204 to 205 atoms): 140 to 717 s each on 16 vCPUs (AMD EPYC, AMD EPYC 9755, Intel Xeon, Intel Xeon 6975P-C).", "r²SCAN single point, with a search for lower electronic states, in the DFT code (204 atoms): 604 s on 32 vCPUs (AMD EPYC).", "r²SCAN single point, with a search for lower electronic states, in the DFT code, 10 runs (204 to 205 atoms): 52 to 89 s each on one H100.", "PBEsol single point, with a search for lower electronic states, in the DFT code, 3 runs (204 atoms): 31 to 47 s each on one H100.", "PBEsol single point, with a search for lower electronic states, in the DFT code, 2 runs (204 atoms): 27 to 35 s each on one H200.", "RPBE single point, with a search for lower electronic states, in the DFT code, 3 runs (204 atoms): 37 to 47 s each on one H100.", "RPBE single point, with a search for lower electronic states, in the DFT code, 2 runs (204 atoms): 30 to 37 s each on one H200.", "r²SCAN relaxation, 9 runs (204 to 205 atoms): 15 to 22 s each on one H100.", "r²SCAN single point, with a search for lower electronic states, in the DFT code (204 atoms): 66 s on one H200."]}